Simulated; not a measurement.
{"material": "P-31m Ta₂N(10-10) on Pmc2₁ ScAlN₂(010) [wurtzite (10-10)]", "family": "metals on semiconductors and insulators", "design": {"substrate": "ScAlN2", "film": "Ta2N", "fit": 1}, "method": "One abrupt interface between two stoichiometric slabs in vacuum, at 0 K, with the film strained to the substrate. Indices are on the axes of each space group's standard setting. Each crystal was relaxed beforehand in r²SCAN+rVV10 in VASP. The learned potential PET-MAD ranked its faces and endings, and with D3 chose the arrangement, and but for magnetic metals and some other magnets set the film's thinning and inner displacements and each slab's far face, which DFT holds as they are. r²SCAN+rVV10 in our DFT code (PAW, 480 eV, dipole correction) relaxed up to 6 Å on each side of the interface, and the same atoms of each slab alone, for up to three pairs of endings. The values are those of the pair with the highest work of separation less the cost of its two cuts, which is the potential's less what the bare slabs gain in DFT. Band edges are those of the unstrained bulk crystals in HSE06, plus any spin–orbit shift from r²SCAN in VASP, lined up by the atoms' potentials in each slab's middle, and followed to the interface along any field there.", "check_against_measurements": {"summary": "The barriers were compared with published measurements on 249 pairs, whatever face was measured and with a pair's two barriers related by its measured gap, and were 0.45 eV off for electrons and 0.53 for holes (root mean square), with the largest misses on wide gaps. Their differences between two substrates under one metal beat predicting none, though for electrons only narrowly without the gaps of over 5 eV, but those between two metals on one substrate didn't: they were 0.44 eV off against 0.38, though 70% of those measured at 0.2 eV or more had the right sign. The works were compared with those of 62 pairs, mostly from liquid drops on ceramics or glass and then raised by 28% (the median by which the solid metals' calculated surface energies exceed their liquids' measured surface tensions), and were 0.76 J/m² too high on average, most of all on nitrides, SiC and diamond, and their differences were worse than predicting none (1.04 against 0.54 J/m²). The dipole is unchecked. Where two metals' barriers were calculated to differ by 0.65 eV or more, the measured difference was typically a third of that, so a ranking of metals is the calculation's, and may not hold in real contacts. The 25 electron barriers that were calculated at 0.6 eV or less, with 1.5 eV or more for holes, were 0.5 eV too low on average. About a fifth of the library was added after this comparison: most of its magnets, ordered alloys and semimetals, every crystal of over 24 atoms, and those with Pr, Nd or a noble gas. Eleven electron barriers with those metals, seven of them Cr's, were then 0.77 eV off, or 0.43 without Cr on BN, which was 2.2 eV too low. Three more were stopped unfinished.", "properties": {"electron barrier": {"bar": "missed, with an error in a change of substrate of 0.63 eV, against a bar of 0.40 and 1.31 for predicting no change", "least_change_taken_as_resolved": "0.65 eV"}, "hole barrier": {"bar": "missed, with an error in a change of substrate of 0.80 eV, against a bar of 0.40 and 1.71 for predicting no change", "least_change_taken_as_resolved": "0.8 eV"}}, "failed": {"a barrier's change between two metals on one substrate": "an error of 0.44 eV, against a bar of 0.40 and 0.38 for predicting no change", "work of separation": "an error in a change of 1.04 J/m², against a bar of 0.45 and 0.54 for predicting no change"}}, "known_limit": "Against measurements of liquid metals on crystals with a gap, this method's works of separation did worse than predicting no change. They are those of ideal, clean faces, and can be many times the measured ones, above all on diamond, SiC and nitrides.", "warnings": ["Under this face, ScAlN₂'s ordered cell has planes with unlike shares of Sc and Al, where a random alloy's are alike. So its bare levels and the values belong to this ordering and ending, and needn't be the alloy's.", "ScAlN₂ is a small ordered cell, which stands for a crystal whose mixed atoms are usually disordered. Its gap and band edges may differ from a random one's by a few tenths of an eV.", "Nothing tests how far the two crystals would react in time, or whether this interface could be grown. Other faces, endings or oxygen contents can give very different values."], "substrate": {"formula": "ScAlN2", "space_group": "Pmc2_1", "lattice_lengths_A": [3.322, 5.916, 4.934], "face": "(010)", "cells_in_the_ending": 1, "outer_planes_before_relaxing": "ScN, AlN at 1.0 Å, AlN at 2.8 Å", "on_the_relaxed_bare_face": "each element's outermost atom lies at a depth of 0.0 Å for Sc, 0.0 Å for N and 0.9 Å for Al", "hse06_gap_eV": 4.21, "r2scan_rvv10_gap_without_spin_orbit_coupling_eV": 3.37, "spin_orbit_coupling_included": false, "bare_ionisation_energy_eV": 4.51, "bare_electron_affinity_eV": 0.3}, "film": {"formula": "Ta2N", "space_group": "P-31m", "lattice_lengths_A": [5.279, 5.279, 4.923], "face": "(10-10)", "cells_in_the_ending": 1, "outer_planes_before_relaxing": "Ta₂N, Ta₂N at 1.5 Å", "on_the_relaxed_bare_face": "each element's outermost atom lies at a depth of 0.0 Å for N and 0.1 Å for Ta", "note": "The lattice lengths are the unstrained crystal's, and the bare levels the strained film's.", "bare_work_function_eV": 4.21}, "fit": "3 cells of Ta₂N(10-10) on 5 of ScAlN₂(010), with [0001] along [001], in 81.9 Å² and 241 atoms; the film is strained by +4.9% and +0.2% in the plane and −1.8% along its normal", "values": {"electron_barrier_eV": 1.91, "hole_barrier_eV": 2.3, "work_of_separation_J_per_m2": 2.39, "shortest_distance_across_A": 2.03, "interface_dipole_eV": 2.0}, "standard_errors": {}, "definitions": {"electron_barrier_eV": "The substrate's conduction edge less the Fermi level.", "hole_barrier_eV": "The Fermi level less the substrate's valence edge.", "work_of_separation_J_per_m2": "The energy to part the interface into two relaxed slabs, with the film still strained.", "shortest_distance_across_A": "The shortest distance between an atom of the substrate and one of the film.", "interface_dipole_eV": "How far joining raises the film's levels against the substrate's, from where a common vacuum level puts them."}, "search": ["the learned potential PET-MAD, with D3's dispersion, relaxed 32 placings, and has a work of separation of 2.56 J/m² for this one", "ScAlN₂ ends, before relaxing and in one cell of its face, in ScN, AlN at 1.0 Å, AlN at 2.8 Å", "Ta₂N ends, before relaxing and in one cell of its face, in Ta₂N, Ta₂N at 1.5 Å", "ScAlN₂'s indices are on its ordered cell's axes, and its (010) is the (10-10) face of its parent wurtzite"], "other_endings": [], "bonding": "shortest distance across 2.03 Å (Ta–N, the film's atom first); contacts within 1.17 times their covalent radii and 0.7 Å of both atoms' shortest: Ta–N 4.9 per nm² at 2.03–2.39 Å, N–Sc 2.4 per nm² at 2.42–2.72 Å, Ta–Sc 6.1 per nm² at 2.80–3.42 Å, Ta–Al 1.2 per nm² at 2.99 Å", "structure": {"cell_A": [[0.0, 4.934, 0.0], [-16.609, 0.0, 0.0], [0.0, 0.0, 50.4]], "symbols": "Sc N Al N N Al N Sc Sc N Al N N Al N Sc Sc N Al N N Al N Sc Sc N Al N N Al N Sc Sc N Al N N Al N Sc Sc N Al N N Al N Sc Sc N Al N N Al N Sc Sc N Al N N Al N Sc Sc N Al N N Al N Sc Sc N Al N N Al N Sc Sc N Al N N Al N Sc Sc N Al N N Al N Sc Sc N Al N N Al N Sc Sc N Al N N Al N Sc Sc N Al N N Al N Sc Sc N Al N N Al N Sc Sc N Al N N Al N Sc Sc N Al N N Al N Sc Sc N Al N N Al N Sc Sc N Al N N Al N Sc Ta Ta N Ta Ta N Ta Ta N Ta Ta N Ta Ta N Ta Ta N Ta Ta N Ta Ta N Ta Ta N Ta Ta N Ta Ta N Ta Ta N Ta Ta N Ta Ta N Ta Ta N Ta Ta N Ta Ta N Ta Ta N Ta Ta N Ta Ta N Ta Ta N Ta Ta N Ta Ta N Ta Ta N Ta Ta N Ta Ta N Ta Ta N", "substrate_atoms": 160, "positions_from_the_learned_potential_A": [[-13.29, 4.9, 7.44], [-13.29, 2.86, 7.46], [-11.63, 2.43, 8.3], [-11.63, 0.51, 8.44], [-11.63, 2.97, 10.11], [-11.63, 4.84, 10.23], [-13.29, 0.31, 11.14], [-13.29, 2.47, 11.19], [-13.29, 0.0, 13.26], [-13.29, 2.77, 13.3], [-11.63, 2.38, 14.23], [-11.63, 0.5, 14.35], [-11.63, 2.96, 16.0], [-11.63, 4.84, 16.12], [-13.29, 0.31, 17.05], [-13.29, 2.47, 17.1], [-13.29, 0.0, 19.17], [-13.29, 2.77, 19.22], [-11.63, 2.38, 20.15], [-11.63, 0.5, 20.26], [-11.63, 2.96, 21.92], [-11.63, 4.84, 22.04], [-13.29, 0.31, 22.96], [-13.29, 2.47, 23.01], [-13.27, 0.01, 25.06], [-13.27, 2.78, 25.13], [-11.57, 2.38, 26.02], [-11.57, 0.5, 26.09], [-11.52, 2.98, 27.79], [-11.63, 4.87, 27.87], [-13.26, 0.42, 28.58], [-13.27, 2.44, 28.72], [-9.97, 4.9, 7.44], [-9.97, 2.86, 7.46], [-8.31, 2.43, 8.3], [-8.31, 0.51, 8.44], [-8.31, 2.97, 10.11], [-8.31, 4.84, 10.23], [-9.97, 0.31, 11.14], [-9.97, 2.47, 11.19], [-9.97, 0.0, 13.26], [-9.97, 2.77, 13.3], [-8.3, 2.38, 14.23], [-8.3, 0.5, 14.35], [-8.3, 2.96, 16.0], [-8.3, 4.84, 16.12], [-9.97, 0.31, 17.05], [-9.97, 2.47, 17.1], [-9.97, 0.0, 19.17], [-9.97, 2.77, 19.22], [-8.3, 2.38, 20.15], [-8.3, 0.5, 20.26], [-8.3, 2.96, 21.92], [-8.3, 4.84, 22.04], [-9.97, 0.31, 22.96], [-9.97, 2.47, 23.01], [-9.9, 0.01, 25.07], [-9.92, 2.78, 25.12], [-8.32, 2.39, 26.08], [-8.27, 0.51, 26.28], [-8.34, 2.98, 27.87], [-8.27, 4.85, 28.06], [-10.02, 0.34, 28.98], [-9.96, 2.61, 29.07], [-6.65, 4.9, 7.44], [-6.65, 2.86, 7.46], [-4.99, 2.43, 8.3], [-4.99, 0.51, 8.44], [-4.99, 2.97, 10.11], [-4.99, 4.84, 10.23], [-6.65, 0.31, 11.14], [-6.65, 2.47, 11.19], [-6.64, 0.0, 13.26], [-6.64, 2.77, 13.3], [-4.98, 2.38, 14.23], [-4.98, 0.5, 14.35], [-4.98, 2.96, 16.0], [-4.98, 4.84, 16.12], [-6.64, 0.31, 17.05], [-6.64, 2.47, 17.1], [-6.64, 0.0, 19.17], [-6.64, 2.77, 19.22], [-4.98, 2.38, 20.15], [-4.98, 0.5, 20.26], [-4.98, 2.96, 21.92], [-4.98, 4.84, 22.04], [-6.64, 0.31, 22.96], [-6.64, 2.47, 23.01], [-6.67, 0.0, 25.06], [-6.66, 2.78, 25.14], [-4.95, 2.37, 25.96], [-4.98, 0.5, 26.06], [-4.89, 2.96, 27.71], [-4.97, 4.82, 27.79], [-6.49, 0.24, 28.92], [-6.56, 2.36, 28.64], [-3.33, 4.9, 7.44], [-3.33, 2.86, 7.46], [-1.67, 2.43, 8.3], [-1.67, 0.51, 8.44], [-1.67, 2.97, 10.11], [-1.67, 4.84, 10.23], [-3.33, 0.31, 11.14], [-3.33, 2.47, 11.19], [-3.32, 0.0, 13.26], [-3.32, 2.77, 13.3], [-1.66, 2.38, 14.23], [-1.66, 0.5, 14.35], [-1.66, 2.96, 16.0], [-1.66, 4.84, 16.12], [-3.32, 0.31, 17.05], [-3.32, 2.47, 17.1], [-3.32, 0.0, 19.17], [-3.32, 2.77, 19.22], [-1.66, 2.38, 20.15], [-1.66, 0.5, 20.26], [-1.66, 2.96, 21.92], [-1.66, 4.84, 22.04], [-3.32, 0.31, 22.96], [-3.32, 2.47, 23.01], [-3.29, 0.0, 25.06], [-3.29, 2.78, 25.11], [-1.69, 2.39, 26.12], [-1.69, 0.51, 26.3], [-1.74, 2.98, 27.95], [-1.79, 4.87, 28.07], [-3.54, 0.38, 28.92], [-3.43, 2.52, 29.09], [-0.01, 4.9, 7.44], [-0.01, 2.86, 7.46], [-14.95, 2.43, 8.3], [-14.95, 0.51, 8.44], [-14.95, 2.97, 10.11], [-14.95, 4.84, 10.23], [-0.0, 0.31, 11.14], [-0.0, 2.47, 11.19], [0.0, 0.0, 13.26], [0.0, 2.77, 13.3], [-14.95, 2.38, 14.23], [-14.95, 0.5, 14.35], [-14.95, 2.96, 16.0], [-14.95, 4.84, 16.12], [0.0, 0.31, 17.05], [0.0, 2.47, 17.1], [0.0, 0.0, 19.17], [0.0, 2.77, 19.22], [-14.95, 2.38, 20.15], [-14.95, 0.5, 20.26], [-14.95, 2.96, 21.92], [-14.95, 4.84, 22.04], [0.0, 0.31, 22.96], [0.0, 2.47, 23.01], [-0.06, 0.01, 25.08], [-0.06, 2.78, 25.15], [-14.97, 2.38, 25.98], [-14.99, 0.51, 26.09], [-14.99, 3.0, 27.74], [-14.89, 4.87, 27.85], [-16.54, 0.29, 28.96], [-16.59, 2.51, 28.85], [-7.1, 2.85, 42.82], [-10.65, 4.85, 42.83], [-8.88, 3.85, 42.96], [-7.93, 0.2, 41.51], [-9.83, 2.56, 41.5], [-6.11, 1.38, 41.58], [-10.74, 0.16, 39.99], [-7.02, 2.61, 39.99], [-8.88, 3.85, 40.01], [-9.8, 2.62, 38.49], [-7.96, 0.15, 38.49], [-6.11, 3.85, 38.49], [-10.71, 0.18, 37.0], [-7.05, 2.59, 37.01], [-8.88, 1.39, 37.0], [-7.95, 0.15, 35.5], [-9.8, 2.61, 35.51], [-11.64, 3.87, 35.53], [-7.02, 2.61, 34.05], [-10.73, 0.16, 34.01], [-8.88, 3.87, 33.99], [-7.94, 0.25, 32.51], [-9.76, 2.55, 32.48], [-11.6, 1.35, 32.49], [-10.51, 0.13, 30.96], [-6.97, 2.93, 31.34], [-8.79, 3.83, 31.08], [-1.57, 2.85, 42.82], [-5.12, 4.85, 42.83], [-3.35, 3.85, 42.96], [-2.39, 0.2, 41.51], [-4.29, 2.56, 41.5], [-0.57, 1.38, 41.58], [-5.2, 0.16, 39.99], [-1.49, 2.61, 39.99], [-3.34, 3.85, 40.01], [-4.26, 2.62, 38.49], [-2.43, 0.15, 38.49], [-0.58, 3.85, 38.49], [-5.18, 0.18, 37.0], [-1.51, 2.59, 37.01], [-3.34, 1.39, 37.0], [-2.44, 0.14, 35.5], [-4.27, 2.61, 35.5], [-6.09, 3.87, 35.51], [-1.51, 2.57, 34.1], [-5.21, 0.12, 33.9], [-3.35, 3.85, 33.97], [-2.38, 0.2, 32.5], [-4.23, 2.5, 32.44], [-6.07, 1.32, 32.37], [-4.92, 0.06, 30.76], [-1.37, 2.88, 31.41], [-3.21, 3.74, 31.07], [-12.64, 2.85, 42.82], [-16.19, 4.85, 42.83], [-14.42, 3.85, 42.96], [-13.46, 0.2, 41.51], [-15.36, 2.56, 41.5], [-11.64, 1.38, 41.58], [-16.28, 0.16, 39.99], [-12.56, 2.61, 39.99], [-14.42, 3.85, 40.01], [-15.34, 2.62, 38.49], [-13.5, 0.15, 38.49], [-11.65, 3.85, 38.49], [-16.25, 0.18, 37.0], [-12.59, 2.59, 37.01], [-14.41, 1.39, 37.0], [-13.5, 0.15, 35.51], [-15.34, 2.6, 35.51], [-0.57, 3.86, 35.53], [-12.57, 2.61, 34.08], [-16.27, 0.13, 34.01], [-14.42, 3.87, 33.99], [-13.46, 0.26, 32.5], [-15.28, 2.52, 32.46], [-0.51, 1.31, 32.5], [-16.15, 0.03, 30.93], [-12.48, 2.95, 31.39], [-14.35, 3.83, 31.06]], "relaxed_positions_A": [[-13.29, 4.9, 7.44], [-13.29, 2.86, 7.46], [-11.63, 2.43, 8.3], [-11.63, 0.51, 8.44], [-11.63, 2.97, 10.11], [-11.63, 4.84, 10.23], [-13.29, 0.31, 11.14], [-13.29, 2.47, 11.19], [-13.29, 0.0, 13.26], [-13.29, 2.77, 13.3], [-11.63, 2.38, 14.23], [-11.63, 0.5, 14.35], [-11.63, 2.96, 16.0], [-11.63, 4.84, 16.12], [-13.29, 0.31, 17.05], [-13.29, 2.47, 17.1], [-13.29, 0.0, 19.17], [-13.29, 2.77, 19.22], [-11.63, 2.38, 20.15], [-11.63, 0.5, 20.26], [-11.63, 2.96, 21.92], [-11.63, 4.84, 22.04], [-13.29, 0.31, 22.96], [-13.29, 2.47, 23.01], [-13.28, -0.0, 25.08], [-13.28, 2.76, 25.12], [-11.57, 2.35, 26.01], [-11.56, 0.47, 26.09], [-11.52, 2.94, 27.76], [-11.62, 4.82, 27.87], [-13.26, 0.35, 28.55], [-13.26, 2.35, 28.71], [-9.97, 4.9, 7.44], [-9.97, 2.86, 7.46], [-8.31, 2.43, 8.3], [-8.31, 0.51, 8.44], [-8.31, 2.97, 10.11], [-8.31, 4.84, 10.23], [-9.97, 0.31, 11.14], [-9.97, 2.47, 11.19], [-9.97, 0.0, 13.26], [-9.97, 2.77, 13.3], [-8.3, 2.38, 14.23], [-8.3, 0.5, 14.35], [-8.3, 2.96, 16.0], [-8.3, 4.84, 16.12], [-9.97, 0.31, 17.05], [-9.97, 2.47, 17.1], [-9.97, 0.0, 19.17], [-9.97, 2.77, 19.22], [-8.3, 2.38, 20.15], [-8.3, 0.5, 20.26], [-8.3, 2.96, 21.92], [-8.3, 4.84, 22.04], [-9.97, 0.31, 22.96], [-9.97, 2.47, 23.01], [-9.9, -0.01, 25.09], [-9.91, 2.77, 25.11], [-8.32, 2.37, 26.1], [-8.27, 0.49, 26.3], [-8.34, 2.94, 27.88], [-8.29, 4.8, 28.1], [-10.03, 0.29, 28.98], [-9.99, 2.6, 29.08], [-6.65, 4.9, 7.44], [-6.65, 2.86, 7.46], [-4.99, 2.43, 8.3], [-4.99, 0.51, 8.44], [-4.99, 2.97, 10.11], [-4.99, 4.84, 10.23], [-6.65, 0.31, 11.14], [-6.65, 2.47, 11.19], [-6.64, 0.0, 13.26], [-6.64, 2.77, 13.3], [-4.98, 2.38, 14.23], [-4.98, 0.5, 14.35], [-4.98, 2.96, 16.0], [-4.98, 4.84, 16.12], [-6.64, 0.31, 17.05], [-6.64, 2.47, 17.1], [-6.64, 0.0, 19.17], [-6.64, 2.77, 19.22], [-4.98, 2.38, 20.15], [-4.98, 0.5, 20.26], [-4.98, 2.96, 21.92], [-4.98, 4.84, 22.04], [-6.64, 0.31, 22.96], [-6.64, 2.47, 23.01], [-6.67, -0.0, 25.09], [-6.66, 2.77, 25.14], [-4.95, 2.36, 25.98], [-4.99, 0.48, 26.09], [-4.89, 2.94, 27.72], [-4.96, 4.78, 27.84], [-6.49, 0.17, 28.99], [-6.56, 2.29, 28.62], [-3.33, 4.9, 7.44], [-3.33, 2.86, 7.46], [-1.67, 2.43, 8.3], [-1.67, 0.51, 8.44], [-1.67, 2.97, 10.11], [-1.67, 4.84, 10.23], [-3.33, 0.31, 11.14], [-3.33, 2.47, 11.19], [-3.32, 0.0, 13.26], [-3.32, 2.77, 13.3], [-1.66, 2.38, 14.23], [-1.66, 0.5, 14.35], [-1.66, 2.96, 16.0], [-1.66, 4.84, 16.12], [-3.32, 0.31, 17.05], [-3.32, 2.47, 17.1], [-3.32, 0.0, 19.17], [-3.32, 2.77, 19.22], [-1.66, 2.38, 20.15], [-1.66, 0.5, 20.26], [-1.66, 2.96, 21.92], [-1.66, 4.84, 22.04], [-3.32, 0.31, 22.96], [-3.32, 2.47, 23.01], [-3.3, -0.0, 25.08], [-3.3, 2.77, 25.1], [-1.71, 2.38, 26.12], [-1.71, 0.49, 26.29], [-1.76, 2.96, 27.91], [-1.81, 4.85, 28.09], [-3.54, 0.38, 28.92], [-3.42, 2.51, 29.12], [-0.01, 4.9, 7.44], [-0.01, 2.86, 7.46], [-14.95, 2.43, 8.3], [-14.95, 0.51, 8.44], [-14.95, 2.97, 10.11], [-14.95, 4.84, 10.23], [-0.0, 0.31, 11.14], [-0.0, 2.47, 11.19], [0.0, 0.0, 13.26], [0.0, 2.77, 13.3], [-14.95, 2.38, 14.23], [-14.95, 0.5, 14.35], [-14.95, 2.96, 16.0], [-14.95, 4.84, 16.12], [0.0, 0.31, 17.05], [0.0, 2.47, 17.1], [0.0, 0.0, 19.17], [0.0, 2.77, 19.22], [-14.95, 2.38, 20.15], [-14.95, 0.5, 20.26], [-14.95, 2.96, 21.92], [-14.95, 4.84, 22.04], [0.0, 0.31, 22.96], [0.0, 2.47, 23.01], [-0.07, 0.0, 25.1], [-0.07, 2.77, 25.13], [-14.98, 2.36, 26.0], [-15.01, 0.48, 26.1], [-15.0, 2.95, 27.75], [-14.9, 4.81, 27.87], [-16.56, 0.26, 28.97], [-16.62, 2.49, 28.85], [-7.08, 2.93, 42.86], [-10.63, 4.93, 42.86], [-8.86, 3.93, 43.0], [-7.91, 0.28, 41.55], [-9.81, 2.64, 41.54], [-6.09, 1.47, 41.62], [-10.72, 0.24, 40.03], [-7.0, 2.69, 40.03], [-8.86, 3.93, 40.05], [-9.78, 2.7, 38.53], [-7.94, 0.23, 38.53], [-6.09, 3.93, 38.52], [-10.69, 0.26, 37.04], [-7.03, 2.67, 37.04], [-8.85, 1.47, 37.04], [-7.94, 0.24, 35.55], [-9.75, 2.71, 35.54], [-11.61, 3.95, 35.57], [-6.98, 2.69, 34.05], [-10.71, 0.24, 34.02], [-8.82, 3.95, 34.01], [-7.94, 0.34, 32.54], [-9.75, 2.67, 32.49], [-11.59, 1.45, 32.5], [-10.53, 0.22, 30.98], [-6.97, 2.99, 31.29], [-8.78, 3.93, 31.12], [-1.54, 2.93, 42.86], [-5.09, 4.93, 42.86], [-3.32, 3.93, 43.0], [-2.37, 0.28, 41.55], [-4.27, 2.64, 41.54], [-0.55, 1.47, 41.62], [-5.18, 0.24, 40.03], [-1.47, 2.69, 40.03], [-3.32, 3.93, 40.05], [-4.24, 2.7, 38.53], [-2.4, 0.23, 38.53], [-0.55, 3.93, 38.52], [-5.15, 0.26, 37.04], [-1.49, 2.67, 37.04], [-3.32, 1.47, 37.04], [-2.42, 0.21, 35.56], [-4.24, 2.68, 35.52], [-6.08, 3.95, 35.54], [-1.45, 2.66, 34.1], [-5.18, 0.21, 33.96], [-3.32, 3.91, 34.0], [-2.41, 0.3, 32.54], [-4.24, 2.62, 32.46], [-6.06, 1.4, 32.4], [-4.97, 0.13, 30.81], [-1.4, 2.92, 31.42], [-3.23, 3.86, 31.13], [-12.62, 2.93, 42.86], [-16.17, 4.93, 42.86], [-14.39, 3.93, 43.0], [-13.44, 0.28, 41.55], [-15.34, 2.64, 41.54], [-11.62, 1.47, 41.62], [-16.25, 0.24, 40.03], [-12.54, 2.69, 40.03], [-14.39, 3.93, 40.05], [-15.31, 2.7, 38.53], [-13.48, 0.23, 38.53], [-11.63, 3.93, 38.52], [-16.23, 0.26, 37.04], [-12.56, 2.67, 37.04], [-14.39, 1.47, 37.04], [-13.49, 0.23, 35.56], [-15.3, 2.7, 35.54], [-0.55, 3.94, 35.57], [-12.51, 2.7, 34.09], [-16.25, 0.22, 34.03], [-14.39, 3.94, 34.02], [-13.48, 0.36, 32.54], [-15.27, 2.63, 32.49], [-0.5, 1.38, 32.52], [-16.17, 0.1, 30.96], [-12.48, 3.01, 31.38], [-14.35, 3.96, 31.16]], "largest_force_eV_per_A": 0.075}, "run_times": ["structure search with the learned potential PET-MAD and D3 (241 atoms): 451 s on 16 vCPUs (AMD EPYC).", "r²SCAN+rVV10 potentials and edges of a bulk crystal in our DFT code (8 atoms): 4 s on 16 vCPUs (AMD EPYC).", "HSE06 band edges of a bulk crystal in our DFT code (8 atoms): 5 s on 16 vCPUs (AMD EPYC).", "r²SCAN+rVV10 relaxation of a slab in our DFT code, 3 runs (81 to 241 atoms): 116 to 1,659 s each on 16 vCPUs (AMD EPYC, Intel Xeon).", "r²SCAN+rVV10 single point of a slab in our DFT code (241 atoms): 230 s on 60 vCPUs (Intel Xeon).", "r²SCAN+rVV10 single point of a slab in our DFT code, 2 runs (81 to 160 atoms): 88 to 135 s each on 16 vCPUs (Intel Xeon)."]}